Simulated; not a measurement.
{"material": "Pm-3m ScAl₃(110) on P4/nmm LaCuOS(102)", "family": "metals on semiconductors and insulators", "design": {"substrate": "LaCuOS", "film": "ScAl3", "fit": 1}, "method": "One abrupt interface between two stoichiometric slabs in vacuum, at 0 K, with the film strained to the substrate. Indices are on the axes of each space group's standard setting. Each crystal was relaxed beforehand in r²SCAN+rVV10 in VASP. The learned potential PET-MAD ranked its faces and endings, and with D3 chose the arrangement, and but for magnetic metals and some other magnets set the film's thinning and inner displacements and each slab's far face, which DFT holds as they are. r²SCAN+rVV10 in our DFT code (PAW, 480 eV, dipole correction) relaxed up to 6 Å on each side of the interface, and the same atoms of each slab alone, for up to three pairs of endings. The values are those of the pair with the highest work of separation less the cost of its two cuts, which is the potential's less what the bare slabs gain in DFT. Band edges are those of the unstrained bulk crystals in HSE06, plus any spin–orbit shift from r²SCAN in VASP, lined up by the atoms' potentials in each slab's middle, and followed to the interface along any field there.", "check_against_measurements": {"summary": "The barriers were compared with published measurements on 249 pairs, whatever face was measured and with a pair's two barriers related by its measured gap, and were 0.45 eV off for electrons and 0.53 for holes (root mean square), with the largest misses on wide gaps. Their differences between two substrates under one metal beat predicting none, though for electrons only narrowly without the gaps of over 5 eV, but those between two metals on one substrate didn't: they were 0.44 eV off against 0.38, though 70% of those measured at 0.2 eV or more had the right sign. The works were compared with those of 62 pairs, mostly from liquid drops on ceramics or glass and then raised by 28% (the median by which the solid metals' calculated surface energies exceed their liquids' measured surface tensions), and were 0.76 J/m² too high on average, most of all on nitrides, SiC and diamond, and their differences were worse than predicting none (1.04 against 0.54 J/m²). The dipole is unchecked. Where two metals' barriers were calculated to differ by 0.65 eV or more, the measured difference was typically a third of that, so a ranking of metals is the calculation's, and may not hold in real contacts. The 25 electron barriers that were calculated at 0.6 eV or less, with 1.5 eV or more for holes, were 0.5 eV too low on average. About a fifth of the library was added after this comparison: most of its magnets, ordered alloys and semimetals, every crystal of over 24 atoms, and those with Pr, Nd or a noble gas. Eleven electron barriers with those metals, seven of them Cr's, were then 0.77 eV off, or 0.43 without Cr on BN, which was 2.2 eV too low. Three more were stopped unfinished.", "properties": {"electron barrier": {"bar": "missed, with an error in a change of substrate of 0.63 eV, against a bar of 0.40 and 1.31 for predicting no change", "least_change_taken_as_resolved": "0.65 eV"}, "hole barrier": {"bar": "missed, with an error in a change of substrate of 0.80 eV, against a bar of 0.40 and 1.71 for predicting no change", "least_change_taken_as_resolved": "0.8 eV"}}, "failed": {"a barrier's change between two metals on one substrate": "an error of 0.44 eV, against a bar of 0.40 and 0.38 for predicting no change", "work of separation": "an error in a change of 1.04 J/m², against a bar of 0.45 and 0.54 for predicting no change"}}, "known_limit": "Against measurements of liquid metals on crystals with a gap, this method's works of separation did worse than predicting no change. They are those of ideal, clean faces, and can be many times the measured ones, above all on diamond, SiC and nitrides.", "warnings": ["Nothing tests how far the two crystals would react in time, or whether this interface could be grown. Other faces, endings or oxygen contents can give very different values."], "caution": "Some of these results are doubtful; see the notes after them.", "substrate": {"formula": "LaCuOS", "space_group": "P4/nmm", "lattice_lengths_A": [3.965, 3.965, 8.464], "face": "(102)", "cells_in_the_ending": 1, "outer_planes_before_relaxing": "CuO, LaS at 0.6 Å, LaS at 0.9 Å, CuO at 1.4 Å", "on_the_relaxed_bare_face": "each element's outermost atom lies at a depth of 0.0 Å for O, 0.6 Å for Cu, 0.6 Å for S and 0.7 Å for La", "hse06_gap_eV": 2.86, "r2scan_rvv10_gap_without_spin_orbit_coupling_eV": 1.91, "spin_orbit_coupling_included": true, "bare_ionisation_energy_eV": 4.62, "bare_electron_affinity_eV": 1.76}, "film": {"formula": "ScAl3", "space_group": "Pm-3m", "lattice_lengths_A": [4.079, 4.079, 4.079], "face": "(110)", "cells_in_the_ending": 1, "outer_planes_before_relaxing": "ScAl, Al₂ at 1.4 Å, ScAl at 2.9 Å", "on_the_relaxed_bare_face": "each element's outermost atom lies at a depth of 0.0 Å for Sc and 0.0 Å for Al", "note": "The lattice lengths are the unstrained crystal's, and the bare levels the strained film's.", "bare_work_function_eV": 3.53}, "fit": "2 cells of ScAl₃(110) on 1 of LaCuOS(102), with [001] along [010], in 46.0 Å² and 88 atoms; the film is strained by +0.5% and −2.8% in the plane and +1.0% along its normal", "values": {"electron_barrier_eV": 1.2, "hole_barrier_eV": 1.65, "work_of_separation_J_per_m2": 1.72, "shortest_distance_across_A": 1.99, "interface_dipole_eV": 0.56}, "standard_errors": {}, "definitions": {"electron_barrier_eV": "The substrate's conduction edge less the Fermi level.", "hole_barrier_eV": "The Fermi level less the substrate's valence edge.", "work_of_separation_J_per_m2": "The energy to part the interface into two relaxed slabs, with the film still strained.", "shortest_distance_across_A": "The shortest distance between an atom of the substrate and one of the film.", "interface_dipole_eV": "How far joining raises the film's levels against the substrate's, from where a common vacuum level puts them."}, "search": ["the learned potential PET-MAD, with D3's dispersion, relaxed 32 placings of 2 pairs of endings, and has a work of separation of 1.86 J/m² for this one", "LaCuOS ends, before relaxing and in one cell of its face, in CuO, LaS at 0.6 Å, LaS at 0.9 Å, CuO at 1.4 Å", "ScAl₃ ends, before relaxing and in one cell of its face, in ScAl, Al₂ at 1.4 Å, ScAl at 2.9 Å"], "other_endings": ["in the same DFT with ScAl₃ ending in Al₂, ScAl at 1.4 Å, Al₂ at 2.9 Å, which ranks 0.20 J/m² behind: electron barrier 1.41 eV, hole barrier 1.44 eV, dipole +0.96 eV and work of separation 1.52 J/m², with a bare work function of 4.13 eV for ScAl₃ and Al–O nearest across (its joined cell's furthest atom, of Cu, moved 2.70 Å; less sure, for a rearranged joined cell and the start of a reaction or of mixing)"], "bonding": "shortest distance across 1.99 Å (Sc–O, the film's atom first); contacts within 1.17 times their covalent radii and 0.7 Å of both atoms' shortest: Sc–O 2.2 per nm² at 1.99 Å, Al–Cu 6.5 per nm² at 2.46–2.54 Å, Sc–Cu 8.7 per nm² at 2.80–3.29 Å, Sc–S 2.2 per nm² at 2.96 Å", "structure": {"cell_A": [[3.965, 0.0, 0.0], [0.0, 11.598, 0.0], [0.0, 0.0, 44.8]], "symbols": "Cu O S La La S Cu O Cu O S La La S Cu O Cu O S La La S Cu O Cu O S La La S Cu O Cu O S La La S Cu O Cu O S La La S Cu O Cu O S La La S Cu O Al Al Sc Al Al Al Sc Al Al Al Sc Al Al Al Sc Al Al Al Sc Al Al Al Sc Al Al Al Sc Al Al Al Sc Al", "substrate_atoms": 56, "positions_from_the_learned_potential_A": [[0.0, 7.12, 7.48], [3.96, 1.16, 6.9], [0.0, 9.42, 7.5], [3.96, 3.4, 7.58], [1.98, 0.24, 7.68], [1.99, 5.98, 7.76], [1.98, 8.5, 8.48], [1.98, 2.49, 8.36], [0.0, 9.7, 9.84], [3.96, 3.83, 9.83], [0.01, 0.43, 10.35], [3.96, 6.14, 10.42], [1.98, 2.91, 10.72], [1.99, 8.67, 10.82], [1.98, 11.01, 11.25], [1.98, 5.19, 11.27], [0.0, 0.76, 12.71], [0.0, 6.56, 12.71], [0.0, 3.1, 13.24], [0.0, 8.83, 13.3], [1.98, 5.63, 13.58], [1.98, 11.37, 13.64], [1.98, 2.11, 14.16], [1.98, 7.91, 14.16], [0.0, 3.47, 15.61], [0.0, 9.27, 15.61], [0.0, 5.81, 16.13], [0.0, 11.54, 16.19], [1.98, 8.34, 16.47], [1.98, 2.48, 16.53], [1.98, 4.82, 17.05], [1.98, 10.62, 17.05], [0.0, 6.18, 18.5], [0.0, 0.38, 18.5], [0.0, 8.52, 19.03], [0.0, 2.66, 19.08], [1.98, 11.05, 19.37], [1.98, 5.19, 19.42], [1.98, 7.53, 19.95], [1.98, 1.73, 19.95], [3.95, 8.84, 21.34], [3.96, 3.09, 21.38], [3.95, 11.22, 22.1], [0.0, 5.4, 21.84], [1.98, 2.16, 22.26], [1.98, 7.94, 22.4], [1.97, 10.23, 22.66], [1.98, 4.49, 22.68], [0.02, 0.02, 24.54], [3.96, 5.91, 24.2], [3.95, 2.35, 24.74], [0.0, 8.15, 24.87], [1.98, 4.87, 24.93], [1.99, 10.66, 25.52], [0.0, 3.05, 26.86], [1.98, 7.19, 25.78], [0.0, 11.41, 37.9], [0.0, 8.37, 37.9], [1.99, 9.89, 36.45], [1.99, 1.19, 36.64], [0.01, 8.42, 35.06], [0.01, 11.36, 35.06], [1.99, 1.2, 33.58], [1.99, 9.89, 33.58], [0.01, 11.35, 32.09], [0.01, 8.44, 32.11], [1.99, 9.89, 30.66], [1.99, 1.18, 30.6], [0.01, 8.44, 29.1], [0.01, 11.37, 29.1], [1.99, 1.14, 27.42], [1.99, 9.85, 27.77], [0.0, 5.61, 37.9], [0.0, 2.57, 37.9], [1.99, 4.09, 36.45], [1.99, 6.99, 36.64], [0.01, 2.62, 35.06], [0.01, 5.56, 35.06], [1.99, 6.99, 33.58], [1.99, 4.09, 33.58], [0.01, 5.57, 32.14], [0.01, 2.6, 32.12], [1.99, 4.09, 30.8], [1.99, 7.0, 30.67], [0.01, 2.58, 29.23], [0.01, 5.49, 29.24], [1.99, 6.94, 27.75], [1.99, 4.02, 27.99]], "relaxed_positions_A": [[0.0, 7.12, 7.48], [3.96, 1.16, 6.9], [0.0, 9.42, 7.5], [3.96, 3.4, 7.58], [1.98, 0.24, 7.68], [1.99, 5.98, 7.76], [1.98, 8.5, 8.48], [1.98, 2.49, 8.36], [0.0, 9.7, 9.84], [3.96, 3.83, 9.83], [0.01, 0.43, 10.35], [3.96, 6.14, 10.42], [1.98, 2.91, 10.72], [1.99, 8.67, 10.82], [1.98, 11.01, 11.25], [1.98, 5.19, 11.27], [0.0, 0.76, 12.71], [0.0, 6.56, 12.71], [0.0, 3.1, 13.24], [0.0, 8.83, 13.3], [1.98, 5.63, 13.58], [1.98, 11.37, 13.64], [1.98, 2.11, 14.16], [1.98, 7.91, 14.16], [0.0, 3.47, 15.61], [0.0, 9.27, 15.61], [0.0, 5.81, 16.13], [0.0, 11.54, 16.19], [1.98, 8.34, 16.47], [1.98, 2.48, 16.53], [1.98, 4.82, 17.05], [1.98, 10.62, 17.05], [0.0, 6.18, 18.5], [0.0, 0.38, 18.5], [0.0, 8.52, 19.03], [0.0, 2.66, 19.08], [1.98, 11.05, 19.37], [1.98, 5.19, 19.42], [1.98, 7.53, 19.95], [1.98, 1.73, 19.95], [3.97, 8.91, 21.45], [3.96, 3.11, 21.38], [3.97, 11.2, 21.92], [0.0, 5.41, 21.88], [1.98, 2.15, 22.26], [1.98, 7.95, 22.38], [1.98, 10.36, 22.93], [1.98, 4.5, 22.72], [0.0, 0.2, 25.05], [3.97, 5.93, 24.26], [3.97, 2.42, 24.72], [0.0, 8.15, 24.92], [1.98, 4.86, 24.97], [1.98, 10.65, 25.31], [0.0, 2.85, 26.92], [1.98, 7.16, 25.9], [-0.0, 11.28, 38.07], [-0.0, 8.23, 38.06], [1.98, 9.76, 36.62], [1.98, 1.06, 36.81], [0.0, 8.29, 35.22], [0.0, 11.23, 35.22], [1.98, 1.06, 33.75], [1.98, 9.76, 33.74], [0.0, 11.22, 32.24], [0.0, 8.31, 32.27], [1.98, 9.75, 30.85], [1.98, 1.04, 30.72], [0.0, 8.33, 29.32], [0.0, 11.21, 29.24], [1.98, 0.99, 27.56], [1.98, 9.76, 27.95], [-0.0, 5.48, 38.07], [-0.0, 2.43, 38.06], [1.98, 3.96, 36.62], [1.98, 6.86, 36.81], [0.0, 2.49, 35.22], [0.0, 5.43, 35.22], [1.98, 6.86, 33.75], [1.98, 3.96, 33.74], [0.0, 5.43, 32.27], [0.0, 2.48, 32.26], [1.98, 3.96, 30.91], [1.98, 6.88, 30.83], [0.0, 2.46, 29.35], [0.0, 5.4, 29.38], [1.98, 6.9, 27.87], [1.98, 3.92, 28.1]], "largest_force_eV_per_A": 0.053}, "notes_on_the_results": {"warnings": ["The joined cell has rearranged, moving an atom of Cu in LaCuOS by 2.8 Å, and another search could end elsewhere.", "The crystals have begun to react or mix, and the values include that. These atoms have lost at least half of their shortest bonds to their own crystal, and are bonded to the other: 1 Cu of LaCuOS (from S to Al)."]}, "run_times": ["structure search with the learned potential PET-MAD and D3 (88 atoms): 248 s on 16 vCPUs (AMD EPYC).", "r²SCAN+rVV10 potentials and edges of a bulk crystal in our DFT code (8 atoms): 4 s on 16 vCPUs (AMD EPYC).", "HSE06 band edges of a bulk crystal in our DFT code (8 atoms): 9 s on 16 vCPUs (AMD EPYC).", "r²SCAN+rVV10 relaxation of a slab in our DFT code, 5 runs (32 to 88 atoms): 32 to 485 s each on 16 vCPUs (AMD EPYC, Intel Xeon).", "r²SCAN+rVV10 single point of a slab in our DFT code, 5 runs (32 to 88 atoms): 28 to 291 s each on 16 vCPUs (AMD EPYC)."]}